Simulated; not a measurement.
{"material": "F-43m InSb(111)A on P6₃/mmc WS₂(0001)", "family": "junctions of semiconductors and insulators", "design": {"substrate": "WS2", "film": "InSb", "fit": 1}, "method": "One abrupt interface between two stoichiometric slabs in vacuum, at 0 K, with the film strained to the substrate. Indices are on the axes of each space group's standard setting. Each crystal was relaxed beforehand in r²SCAN+rVV10 in VASP. The learned potential PET-MAD ranked its faces and endings, and with D3 chose the arrangement, and but for magnetic metals and some other magnets set the film's thinning and inner displacements and each slab's far face, which DFT holds as they are. r²SCAN+rVV10 in our DFT code (PAW, 480 eV, dipole correction) relaxed up to 6 Å on each side of the interface, and the same atoms of each slab alone, for up to three pairs of endings. The values are those of the pair with the highest work of separation less the cost of its two cuts, which is the potential's. Band edges are those of the unstrained bulk crystals in HSE06, plus any spin–orbit shift, lined up by the atoms' potentials in each slab's middle, and followed to the interface along any field there. The spin–orbit shifts of InSb are HSE06's own, on that build. They're how far the whole zone's edges move, against the mean potential, when the coupling is turned on. The spin–orbit shifts of WS₂ are from r²SCAN in VASP. A bare slab's levels follow its field only until a band edge reaches the Fermi level, but the dipole follows it all the way, as the joined cell's levels do.", "check_against_measurements": {"summary": "The valence offsets were compared with published measurements on 103 pairs, whatever face was measured, and the conduction offsets on 40, many of them derived from measured gaps. They were 0.91 and 0.93 eV off (root mean square). Half of the valence offsets were within 0.38 eV, but 19 missed by over 1 eV, and the worst by 3.9 eV. Sorted afterwards, those with a face that is said to be made neutral by a partly filled plane, or with a warning of a field, did no better than predicting no change, and those with a gap of over 6 eV were about 1.2 eV off. The work and the dipole are unchecked. About a fifth of the library was added after this comparison: most of its magnets, ordered alloys and semimetals, every crystal of over 24 atoms, and those with Pr, Nd or a noble gas.", "properties": {"valence offset": {"bar": "missed, with a mean error in a change of 0.92 eV, against a bar of 0.35 and 1.76 for predicting no change", "least_change_taken_as_resolved": "0.95 eV"}, "conduction offset": {"bar": "missed, with a mean error in a change of 0.70 eV, against a bar of 0.35 and 1.42 for predicting no change", "least_change_taken_as_resolved": "0.95 eV"}}}, "known_limit": "Our DFT code often warns that a k-mesh, which is shifted off Γ, lacks the crystal's symmetry. For 107 bulk crystals with that warning, the HSE06 gaps were within 0.1 eV of VASP's. Its effect on the slabs is untested.", "warnings": ["Nothing tests how far the two crystals would react in time, or whether this interface could be grown. Other faces, endings or oxygen contents can give very different values."], "caution": "Some of these results are doubtful; see the notes after them.", "substrate": {"formula": "WS2", "space_group": "P6_3/mmc", "lattice_lengths_A": [3.167, 3.167, 12.419], "face": "(0001)", "cells_in_the_ending": 1, "outer_planes_before_relaxing": "S, W at 1.6 Å", "on_the_relaxed_bare_face": "each element's outermost atom lies at a depth of 0.0 Å for S and 1.6 Å for W", "hse06_gap_eV": 1.5, "r2scan_rvv10_gap_without_spin_orbit_coupling_eV": 1.11, "spin_orbit_coupling_included": true, "bare_ionisation_energy_eV": 5.45, "bare_electron_affinity_eV": 3.96}, "film": {"formula": "InSb", "space_group": "F-43m", "lattice_lengths_A": [6.528, 6.528, 6.528], "face": "(111)A", "cells_in_the_ending": 4, "outer_planes_before_relaxing": "In₃, Sb₄ at 0.9 Å", "on_the_relaxed_bare_face": "each element's outermost atom lies at a depth of 0.0 Å for In and 0.0 Å for Sb", "note": "The lattice lengths are the unstrained crystal's, and the bare levels the strained film's.", "hse06_gap_eV": 0.06, "r2scan_rvv10_gap_without_spin_orbit_coupling_eV": 0.09, "spin_orbit_coupling_included": true, "bare_ionisation_energy_eV": null, "bare_electron_affinity_eV": null}, "fit": "4 cells of InSb(111)A on 9 of WS₂(0001), with [01-1] along [11-20], in 78.2 Å² and 156 atoms; the film is strained by +2.9% and +2.9% in the plane and −1.6% along its normal", "values": {"valence_offset_eV": null, "conduction_offset_eV": null, "work_of_separation_J_per_m2": null, "shortest_distance_across_A": 3.33, "interface_dipole_eV": null, "alignment": null}, "standard_errors": {}, "definitions": {"valence_offset_eV": "The film's valence edge less the substrate's.", "conduction_offset_eV": "The film's conduction edge less the substrate's.", "work_of_separation_J_per_m2": "The energy to part the interface into two relaxed slabs, with the film still strained.", "shortest_distance_across_A": "The shortest distance between an atom of the substrate and one of the film.", "interface_dipole_eV": "How far joining raises the film's levels against the substrate's, from where a common vacuum level puts them."}, "search": ["WS₂ ends, before relaxing and in one cell of its face, in S, W at 1.6 Å", "InSb(111)A is made neutral by a partly filled outer plane, and ends, before relaxing and in 4 cells of its face, in In₃, Sb₄ at 0.9 Å"], "other_endings": null, "bonding": "shortest distance across 3.33 Å (In–S, the film's atom first); contacts within 1.17 times their covalent radii and 0.7 Å of both atoms' shortest: none", "structure": {"cell_A": [[9.502, 0.0, 0.0], [-4.751, 8.229, 0.0], [0.0, 0.0, 60.48]], "symbols": "S W S S W S S W S S W S S W S S W S S W S S W S S W S S W S S W S S W S S W S S W S S W S S W S S W S S W S S W S S W S S W S S W S S W S S W S S W S S W S S W S S W S S W S S W S S W S S W S S W S S W S S W S S W S In Sb Sb Sb Sb In In In In Sb Sb Sb Sb In In In In Sb Sb Sb Sb In In In In Sb Sb Sb Sb In In In In Sb Sb Sb Sb In In In In Sb Sb Sb Sb In In In", "substrate_atoms": 108, "positions_from_the_learned_potential_A": [[1.58, 0.91, 7.14], [-0.0, 1.83, 8.71], [1.58, 0.91, 10.27], [-0.0, 1.83, 13.32], [1.58, 0.91, 14.88], [-0.0, 1.83, 16.44], [1.58, 0.91, 19.53], [-0.0, 1.83, 21.09], [1.58, 0.91, 22.65], [0.01, 1.84, 25.72], [1.59, 0.92, 27.27], [0.01, 1.81, 28.85], [0.0, 3.66, 7.14], [-1.58, 4.57, 8.71], [0.0, 3.66, 10.27], [-1.58, 4.57, 13.32], [-0.0, 3.66, 14.88], [-1.58, 4.57, 16.44], [-0.0, 3.66, 19.53], [-1.58, 4.57, 21.09], [-0.0, 3.66, 22.65], [-1.57, 4.57, 25.72], [0.01, 3.66, 27.31], [-1.59, 4.59, 28.85], [-1.58, 6.4, 7.14], [-3.17, 7.31, 8.71], [-1.58, 6.4, 10.27], [-3.17, 7.31, 13.32], [-1.58, 6.4, 14.88], [-3.17, 7.31, 16.44], [-1.58, 6.4, 19.53], [-3.17, 7.31, 21.09], [-1.58, 6.4, 22.65], [-3.16, 7.32, 25.71], [-1.58, 6.41, 27.27], [-3.15, 7.32, 28.84], [4.75, 0.91, 7.14], [3.17, 1.83, 8.71], [4.75, 0.91, 10.27], [3.17, 1.83, 13.32], [4.75, 0.91, 14.88], [3.17, 1.83, 16.44], [4.75, 0.91, 19.53], [3.17, 1.83, 21.09], [4.75, 0.91, 22.65], [3.17, 1.84, 25.69], [4.76, 0.92, 27.24], [3.19, 1.82, 28.81], [3.17, 3.66, 7.14], [1.58, 4.57, 8.71], [3.17, 3.66, 10.27], [1.58, 4.57, 13.32], [3.17, 3.66, 14.88], [1.58, 4.57, 16.44], [3.17, 3.66, 19.53], [1.58, 4.57, 21.09], [3.17, 3.66, 22.65], [1.59, 4.57, 25.72], [3.18, 3.66, 27.27], [1.61, 4.59, 28.85], [1.58, 6.4, 7.14], [-0.0, 7.31, 8.71], [1.58, 6.4, 10.27], [-0.0, 7.31, 13.32], [1.58, 6.4, 14.88], [-0.0, 7.31, 16.44], [1.58, 6.4, 19.53], [-0.0, 7.31, 21.09], [1.58, 6.4, 22.65], [0.01, 7.31, 25.69], [1.59, 6.41, 27.27], [0.01, 7.34, 28.81], [7.92, 0.91, 7.14], [6.33, 1.83, 8.71], [7.92, 0.91, 10.27], [6.33, 1.83, 13.32], [7.92, 0.91, 14.88], [6.33, 1.83, 16.44], [7.92, 0.91, 19.53], [6.33, 1.83, 21.09], [7.92, 0.91, 22.65], [6.35, 1.84, 25.69], [7.93, 0.92, 27.27], [6.33, 1.82, 28.81], [6.34, 3.66, 7.14], [4.75, 4.57, 8.71], [6.33, 3.66, 10.27], [4.75, 4.57, 13.32], [6.33, 3.66, 14.88], [4.75, 4.57, 16.44], [6.33, 3.66, 19.53], [4.75, 4.57, 21.09], [6.33, 3.66, 22.65], [4.76, 4.58, 25.71], [6.34, 3.66, 27.27], [4.76, 4.57, 28.84], [4.75, 6.4, 7.14], [3.17, 7.31, 8.71], [4.75, 6.4, 10.27], [3.17, 7.31, 13.32], [4.75, 6.4, 14.88], [3.17, 7.31, 16.44], [4.75, 6.4, 19.53], [3.17, 7.31, 21.09], [4.75, 6.4, 22.65], [3.18, 7.32, 25.71], [4.76, 6.4, 27.28], [3.17, 7.32, 28.84], [4.77, 0.96, 53.34], [4.78, 0.97, 50.41], [-2.33, 5.07, 50.81], [2.39, 5.07, 50.8], [0.03, 0.99, 50.8], [2.51, 7.76, 49.84], [0.02, 3.71, 49.85], [4.78, 3.83, 49.84], [-2.45, 7.76, 49.84], [2.39, 7.83, 46.99], [0.02, 3.71, 46.99], [4.77, 3.71, 46.99], [-2.36, 7.83, 46.99], [4.77, 6.46, 46.11], [2.39, 2.34, 46.11], [7.14, 2.34, 46.11], [0.02, 6.46, 46.11], [4.77, 6.46, 43.28], [2.39, 2.34, 43.28], [7.14, 2.34, 43.28], [0.02, 6.46, 43.28], [-2.36, 5.08, 42.41], [4.77, 0.97, 42.41], [0.02, 0.97, 42.41], [2.39, 5.08, 42.41], [-2.36, 5.08, 39.57], [4.77, 0.97, 39.57], [0.02, 0.97, 39.57], [2.39, 5.08, 39.57], [0.02, 3.71, 38.7], [2.39, 7.83, 38.7], [-2.36, 7.83, 38.7], [4.77, 3.71, 38.7], [0.02, 3.71, 35.89], [2.4, 7.82, 35.89], [-2.36, 7.82, 35.88], [4.78, 3.71, 35.89], [2.39, 2.34, 34.98], [4.77, 6.45, 34.97], [0.02, 6.45, 34.97], [7.15, 2.34, 34.97], [2.67, 2.17, 32.16], [4.77, 6.44, 32.13], [0.02, 6.76, 32.15], [6.89, 2.17, 32.16], [-2.16, 4.96, 31.84], [2.2, 4.95, 31.83], [0.02, 1.17, 31.83]], "relaxed_positions_A": [[1.58, 0.91, 7.14], [-0.0, 1.83, 8.71], [1.58, 0.91, 10.27], [0.0, 1.83, 13.32], [1.58, 0.91, 14.88], [0.0, 1.83, 16.44], [1.58, 0.91, 19.53], [0.0, 1.83, 21.09], [1.58, 0.91, 22.65], [0.0, 1.84, 25.72], [1.59, 0.92, 27.27], [0.01, 1.82, 28.84], [0.0, 3.66, 7.14], [-1.58, 4.57, 8.71], [0.0, 3.66, 10.27], [-1.58, 4.57, 13.32], [0.0, 3.66, 14.88], [-1.58, 4.57, 16.44], [0.0, 3.66, 19.53], [-1.58, 4.57, 21.09], [0.0, 3.66, 22.65], [-1.58, 4.57, 25.72], [0.0, 3.66, 27.29], [-1.59, 4.58, 28.84], [-1.58, 6.4, 7.14], [-3.17, 7.31, 8.71], [-1.58, 6.4, 10.27], [-3.17, 7.31, 13.32], [-1.58, 6.4, 14.88], [-3.17, 7.31, 16.44], [-1.58, 6.4, 19.53], [-3.17, 7.31, 21.09], [-1.58, 6.4, 22.65], [-3.17, 7.32, 25.71], [-1.58, 6.41, 27.27], [-3.16, 7.32, 28.84], [4.75, 0.91, 7.14], [3.17, 1.83, 8.71], [4.75, 0.91, 10.27], [3.17, 1.83, 13.32], [4.75, 0.91, 14.88], [3.17, 1.83, 16.44], [4.75, 0.91, 19.53], [3.17, 1.83, 21.09], [4.75, 0.91, 22.65], [3.16, 1.84, 25.69], [4.76, 0.92, 27.24], [3.18, 1.83, 28.81], [3.17, 3.66, 7.14], [1.58, 4.57, 8.71], [3.17, 3.66, 10.27], [1.58, 4.57, 13.32], [3.17, 3.66, 14.88], [1.58, 4.57, 16.44], [3.17, 3.66, 19.53], [1.58, 4.57, 21.09], [3.17, 3.66, 22.65], [1.58, 4.57, 25.72], [3.17, 3.66, 27.27], [1.6, 4.58, 28.84], [1.58, 6.4, 7.14], [-0.0, 7.31, 8.71], [1.58, 6.4, 10.27], [0.0, 7.31, 13.32], [1.58, 6.4, 14.88], [0.0, 7.31, 16.44], [1.58, 6.4, 19.53], [0.0, 7.31, 21.09], [1.58, 6.4, 22.65], [0.0, 7.31, 25.69], [1.59, 6.41, 27.27], [0.0, 7.33, 28.81], [7.92, 0.91, 7.14], [6.33, 1.83, 8.71], [7.92, 0.91, 10.27], [6.33, 1.83, 13.32], [7.92, 0.91, 14.88], [6.33, 1.83, 16.44], [7.92, 0.91, 19.53], [6.33, 1.83, 21.09], [7.92, 0.91, 22.65], [6.35, 1.84, 25.69], [7.92, 0.92, 27.27], [6.33, 1.83, 28.82], [6.34, 3.66, 7.14], [4.75, 4.57, 8.71], [6.33, 3.66, 10.27], [4.75, 4.57, 13.32], [6.33, 3.66, 14.88], [4.75, 4.57, 16.44], [6.33, 3.66, 19.53], [4.75, 4.57, 21.09], [6.33, 3.66, 22.65], [4.76, 4.58, 25.71], [6.34, 3.66, 27.27], [4.75, 4.57, 28.84], [4.75, 6.4, 7.14], [3.17, 7.31, 8.71], [4.75, 6.4, 10.27], [3.17, 7.31, 13.32], [4.75, 6.4, 14.88], [3.17, 7.31, 16.44], [4.75, 6.4, 19.53], [3.17, 7.31, 21.09], [4.75, 6.4, 22.65], [3.18, 7.32, 25.71], [4.76, 6.4, 27.28], [3.16, 7.32, 28.84], [4.76, 0.97, 53.47], [4.76, 0.97, 50.55], [-2.35, 5.07, 50.94], [2.37, 5.07, 50.93], [0.01, 0.99, 50.94], [2.49, 7.77, 49.98], [0.01, 3.71, 49.99], [4.77, 3.83, 49.98], [-2.47, 7.77, 49.98], [2.38, 7.83, 47.12], [0.0, 3.72, 47.12], [4.75, 3.72, 47.12], [-2.37, 7.83, 47.12], [4.75, 6.46, 46.25], [2.38, 2.35, 46.25], [7.13, 2.35, 46.25], [0.0, 6.46, 46.25], [4.75, 6.46, 43.42], [2.38, 2.34, 43.42], [7.13, 2.34, 43.42], [0.0, 6.46, 43.42], [-2.37, 5.09, 42.54], [4.75, 0.97, 42.54], [0.0, 0.97, 42.54], [2.38, 5.09, 42.54], [-2.37, 5.09, 39.71], [4.75, 0.97, 39.71], [0.0, 0.97, 39.71], [2.38, 5.09, 39.71], [0.0, 3.72, 38.83], [2.38, 7.83, 38.83], [-2.37, 7.83, 38.83], [4.75, 3.72, 38.83], [0.02, 3.71, 36.0], [2.39, 7.82, 36.0], [-2.35, 7.82, 36.0], [4.77, 3.71, 36.0], [2.4, 2.33, 35.09], [4.77, 6.45, 35.12], [0.02, 6.45, 35.09], [7.15, 2.34, 35.1], [2.72, 2.15, 32.25], [4.77, 6.45, 32.25], [0.02, 6.74, 32.25], [6.89, 2.19, 32.25], [-2.17, 4.97, 32.11], [2.22, 4.94, 32.11], [0.04, 1.18, 32.11]], "largest_force_eV_per_A": 0.026}, "notes_on_the_results": {"warnings": ["The slab of InSb carries a field. The values are less sure for that.", "Alone, the slab of InSb has states deep in its gap, as a face that isn't fully reconstructed does. Its bare levels, the dipole and the work may therefore be far from a real surface's, and so may the line-up where the crystals hardly bond.", "Spin–orbit coupling may close or invert InSb's gap, so its edges may be out by a few tenths of an eV.", "Alone, the slab of WS₂ has rearranged, moving an atom of S by 1.8 Å. Its bare levels are that slab's, and the work is measured against it.", "The comparison with measurements had no search of the whole zone, and took every spin–orbit shift from r²SCAN, so it doesn't test how the edges of InSb are found here."], "why_null": "Values of work_of_separation_J_per_m2, other_endings, bare_ionisation_energy_eV, bare_electron_affinity_eV, valence_offset_eV, conduction_offset_eV, interface_dipole_eV and alignment that aren't known to be sound are left out."}, "run_times": ["structure search with the learned potential PET-MAD and D3 (156 atoms): 248 s on 16 vCPUs (AMD EPYC).", "r²SCAN+rVV10 potentials and edges of a bulk crystal in our DFT code, 2 runs (2 to 6 atoms): 5 to 7 s each on 16 vCPUs (AMD EPYC).", "HSE06 band edges of a bulk crystal in our DFT code, 2 runs (2 to 6 atoms): 6 to 10 s each on 16 vCPUs (AMD EPYC).", "r²SCAN+rVV10 relaxation of a slab in our DFT code, 5 runs (48 to 156 atoms): 48 to 459 s each on 16 vCPUs (AMD EPYC, Intel Xeon).", "r²SCAN+rVV10 single point of a slab in our DFT code, 2 runs (156 atoms): 180 to 190 s each on 60 vCPUs (AMD EPYC).", "r²SCAN+rVV10 single point of a slab in our DFT code, 3 runs (48 to 108 atoms): 58 to 117 s each on 16 vCPUs (AMD EPYC).", "HSE06 band edges of WS₂, at listed points and over the zone, in our DFT code (6 atoms): 9 s on 16 vCPUs (AMD EPYC).", "HSE06 band edges of InSb, at listed points and over the zone, in our DFT code (2 atoms): 8 s on 16 vCPUs (AMD EPYC).", "HSE06 band edges of InSb over the zone, without and with spin–orbit coupling, each started from r²SCAN, in our DFT code (2 atoms): 74 s on 16 vCPUs (Intel Xeon)."]}